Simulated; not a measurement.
{"formula": "LaAu4GaAl8", "space_group": "I4/mmm", "property": "orbital make-up of the electronic states", "method": {"name": "r²SCAN, with Löwdin's projections of the states", "program": "our DFT code", "known_error": "In our tests on 61 crystals, our DFT code and VASP agreed within 0.05 eV on a centre and 1 point on a share nine times in ten, but another choice of orbitals often changes a share by 10 to 60% of itself, and typically moves a centre by 0.1 eV, or by 0.3 for an early metal's d and 0.7 for a metal's p."}, "notes": ["Our DFT code projects the states on free atoms' orbitals, made orthogonal by Löwdin's method, and our own script averages over energy, so counts and shares are approximate.", "A shell's centre is the mean energy of the middle 80% of its filled states, over all its element's atoms, and its marks are the means around their 10% and 90% points. Its count includes its share of the bonds, so a formally empty shell has one too.", "Energies are from the Fermi level, and states are counted down to −12 eV, or −17 for La 5d, Ga 4s, Ga 4p and Al 3p. A shell may have gaps between its marks, so its centre is a mean and needn't be a level. Weight in a distant band can pull a mark far out, and the centre too.", "Densities of states are of both spins, and are converged to about 5%, except beside narrow peaks and in dips. Those at the Fermi level are averaged over about 0.1 eV, so beside a steep edge they take in its tail.", "The rest of the states lies in shells that aren't named, such as most elements' outer s, or in no orbital, as between the atoms. Most metals' empty p shells aren't projected on, so their neighbours' counts and shares take in part of that weight.", "The d shell of La is wide enough to take in part of the neighbours' states, so its weight in the filled states and at the Fermi level can be too high.", "The f shell of La is empty in the free atom, so its count is mixed in from other states, and its weight in the filled states and at the Fermi level depends much on the projection.", "These states are calculated without spin–orbit coupling, which would split Au 5d."], "values": {"filled_shells": {"La 5d": {"electrons_per_atom": 2.2, "centre_eV": -2.51, "lower_mark_eV": -6.9, "upper_mark_eV": -0.4}, "La 4f": {"electrons_per_atom": 0.2, "centre_eV": -1.72, "lower_mark_eV": -5.6, "upper_mark_eV": -0.2}, "Au 5d": {"electrons_per_atom": 9.5, "centre_eV": -6.15, "lower_mark_eV": -7.2, "upper_mark_eV": -4.8}, "Ga 4s": {"electrons_per_atom": 1.1, "centre_eV": -6.75, "lower_mark_eV": -9.2, "upper_mark_eV": -2.5}, "Ga 4p": {"electrons_per_atom": 2.4, "centre_eV": -2.76, "lower_mark_eV": -6.6, "upper_mark_eV": -0.7}, "Al 3p": {"electrons_per_atom": 2.2, "centre_eV": -3.76, "lower_mark_eV": -8.1, "upper_mark_eV": -0.7}}, "states_at_the_fermi_level_per_eV_per_atom": 0.27, "mean_states_per_eV_per_atom_in_ranges_from_the_fermi_level": {"−1.5 to 0 eV": 0.38, "−0.3 to 0 eV": 0.3, "0 to 0.3 eV": 0.25, "0 to 1.5 eV": 0.19}, "shares_at_the_fermi_level_percent": {"Al 3p": 54, "La 5d": 14, "Ga 4p": 7, "Au 5d": 5, "La 4f": 3, "Ga 4s": 1, "the rest": 16}, "states_at_the_fermi_level_per_eV_per_atom_of_its_element": {"La 5d": 0.53, "La 4f": 0.097, "Au 5d": 0.052, "Ga 4s": 0.022, "Ga 4p": 0.28, "Al 3p": 0.25}}, "structure": {"cell": {"a": 6.071, "c": 28.763}, "sites": [["La", "4d", 0, 0.5, 0.25], ["Au", "2a", 0, 0, 0], ["Au", "2b", 0, 0, 0.5], ["Au", "4e", 0, 0, 0.2044], ["Au", "8g", 0, 0.5, 0.1032], ["Ga", "4e", 0, 0, 0.2931], ["Al", "16m", 0.2509, 0.2509, 0.3458], ["Al", "16m", 0.2496, 0.2496, 0.4483]], "relaxed_in": "r²SCAN", "starting_structure": "a guess, made by putting other elements into another crystal's structure, and relaxing or resizing it with learned potentials"}, "ground_state": {"method": "r²SCAN", "program": "our DFT code", "energy_above_hull_meV_per_atom": 0, "magnetic_order": "none"}, "notes_on_the_results": {"notes": ["Within 1.5 eV of the Fermi level the density of states, per eV and atom and averaged over about 0.1 eV, is highest (0.46) at −1.35 eV. Within 1.5 eV of the Fermi level it is lowest (0.12) at +1.05 eV."]}, "run_times": {"this_property": ["Our DFT code, r²SCAN single point with density of states (28 atoms, 6×6×6 k-mesh, 11×11×11 k-mesh for the density of states): 65 s on 16 vCPUs (AMD EPYC)."]}}